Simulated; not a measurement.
{"material": "P6₃/mmc GaS(0001) on P-3m1 SrMg₂Sb₂(0001)", "family": "junctions of semiconductors and insulators", "design": {"substrate": "SrMg2Sb2", "film": "GaS", "fit": 1}, "method": "One abrupt interface between two stoichiometric slabs in vacuum, at 0 K, with the film strained to the substrate. Indices are on the axes of each space group's standard setting. Each crystal was relaxed beforehand in r²SCAN+rVV10 in VASP. The learned potential PET-MAD ranked its faces and endings, and with D3 chose the arrangement, and but for magnetic metals and some other magnets set the film's thinning and inner displacements and each slab's far face, which DFT holds as they are. r²SCAN+rVV10 in our DFT code (PAW, 480 eV, dipole correction) relaxed up to 6 Å on each side of the interface, and the same atoms of each slab alone, for up to three pairs of endings. The values are those of the pair with the highest work of separation less the cost of its two cuts, which is the potential's less what the bare slabs gain in DFT. Band edges are those of the unstrained bulk crystals in HSE06, plus any spin–orbit shift from r²SCAN in VASP, lined up by the atoms' potentials in each slab's middle, and followed to the interface along any field there.", "check_against_measurements": {"summary": "The valence offsets were compared with published measurements on 103 pairs, whatever face was measured, and the conduction offsets on 40, many of them derived from measured gaps. They were 0.91 and 0.93 eV off (root mean square). Half of the valence offsets were within 0.38 eV, but 19 missed by over 1 eV, and the worst by 3.9 eV. Sorted afterwards, those with a face that is said to be made neutral by a partly filled plane, or with a warning of a field, did no better than predicting no change, and those with a gap of over 6 eV were about 1.2 eV off. The work and the dipole are unchecked. About a fifth of the library was added after this comparison: most of its magnets, ordered alloys and semimetals, every crystal of over 24 atoms, and those with Pr, Nd or a noble gas.", "properties": {"valence offset": {"bar": "missed, with a mean error in a change of 0.92 eV, against a bar of 0.35 and 1.76 for predicting no change", "least_change_taken_as_resolved": "0.95 eV"}, "conduction offset": {"bar": "missed, with a mean error in a change of 0.70 eV, against a bar of 0.35 and 1.42 for predicting no change", "least_change_taken_as_resolved": "0.95 eV"}}}, "warnings": ["Nothing tests how far the two crystals would react in time, or whether this interface could be grown. Other faces, endings or oxygen contents can give very different values."], "caution": "Some of these results are doubtful; see the notes after them.", "substrate": {"formula": "SrMg2Sb2", "space_group": "P-3m1", "lattice_lengths_A": [4.714, 4.714, 7.824], "face": "(0001)", "cells_in_the_ending": 1, "outer_planes_before_relaxing": "Mg, Sb at 0.9 Å, Sr at 2.9 Å", "on_the_relaxed_bare_face": "each element's outermost atom lies at a depth of 0.0 Å for Mg, 0.6 Å for Sb and 2.7 Å for Sr", "hse06_gap_eV": 1.29, "r2scan_rvv10_gap_without_spin_orbit_coupling_eV": 1.3, "spin_orbit_coupling_included": true, "bare_ionisation_energy_eV": 4.08, "bare_electron_affinity_eV": 2.79}, "film": {"formula": "GaS", "space_group": "P6_3/mmc", "lattice_lengths_A": [3.578, 3.578, 15.471], "face": "(0001)", "cells_in_the_ending": 1, "outer_planes_before_relaxing": "S, Ga at 1.1 Å", "on_the_relaxed_bare_face": "each element's outermost atom lies at a depth of 0.0 Å for S and 1.1 Å for Ga", "note": "The lattice lengths are the unstrained crystal's, and the bare levels the strained film's.", "hse06_gap_eV": 2.28, "r2scan_rvv10_gap_without_spin_orbit_coupling_eV": 1.82, "spin_orbit_coupling_included": true, "bare_ionisation_energy_eV": 6.06, "bare_electron_affinity_eV": 3.78}, "fit": "7 cells of GaS(0001) on 4 of SrMg₂Sb₂(0001), with [1-540] along [11-20], in 77.0 Å² and 144 atoms; the film is strained by −0.4% and −0.4% in the plane and +0.4% along its normal", "values": {"valence_offset_eV": -2.12, "conduction_offset_eV": -1.13, "work_of_separation_J_per_m2": 0.25, "shortest_distance_across_A": 3.03, "interface_dipole_eV": -0.14, "alignment": "staggered (type II), with the lower conduction edge in GaS and the higher valence edge in SrMg₂Sb₂"}, "standard_errors": {"valence_offset_eV": 0.2, "conduction_offset_eV": 0.2, "interface_dipole_eV": 0.2}, "definitions": {"valence_offset_eV": "The film's valence edge less the substrate's.", "conduction_offset_eV": "The film's conduction edge less the substrate's.", "work_of_separation_J_per_m2": "The energy to part the interface into two relaxed slabs, with the film still strained.", "shortest_distance_across_A": "The shortest distance between an atom of the substrate and one of the film.", "interface_dipole_eV": "How far joining raises the film's levels against the substrate's, from where a common vacuum level puts them.", "standard_errors": "Rough allowances for tied endings, a field in a slab, charge in r²SCAN's bands or a semimetal's gap on the k-mesh. They aren't statistical, and leave out the method's own error."}, "search": ["the learned potential PET-MAD, with D3's dispersion, relaxed 32 placings, and has a work of separation of 0.41 J/m² for this one", "SrMg₂Sb₂ ends, before relaxing and in one cell of its face, in Mg, Sb at 0.9 Å, Sr at 2.9 Å", "GaS ends, before relaxing and in one cell of its face, in S, Ga at 1.1 Å"], "other_endings": [], "bonding": "shortest distance across 3.03 Å (S–Mg, the film's atom first); contacts within 1.17 times their covalent radii and 0.7 Å of both atoms' shortest: none", "structure": {"cell_A": [[9.427, 0.0, 0.0], [-4.714, 8.164, 0.0], [0.0, 0.0, 57.6]], "symbols": "Mg Sb Sr Sb Mg Mg Sb Sr Sb Mg Mg Sb Sr Sb Mg Mg Sb Sr Sb Mg Mg Sb Sr Sb Mg Mg Sb Sr Sb Mg Mg Sb Sr Sb Mg Mg Sb Sr Sb Mg Mg Sb Sr Sb Mg Mg Sb Sr Sb Mg Mg Sb Sr Sb Mg Mg Sb Sr Sb Mg S Ga Ga S S Ga Ga S S Ga Ga S S Ga Ga S S Ga Ga S S Ga Ga S S Ga Ga S S Ga Ga S S Ga Ga S S Ga Ga S S Ga Ga S S Ga Ga S S Ga Ga S S Ga Ga S S Ga Ga S S Ga Ga S S Ga Ga S S Ga Ga S S Ga Ga S S Ga Ga S S Ga Ga S", "substrate_atoms": 60, "positions_from_the_learned_potential_A": [[2.35, 1.36, 6.75], [-0.0, 2.72, 7.3], [0.0, 0.0, 9.41], [2.36, 1.36, 11.4], [-0.0, 2.72, 12.29], [2.36, 1.36, 14.3], [-0.0, 2.72, 15.19], [0.0, 0.0, 17.21], [2.36, 1.36, 19.22], [-0.0, 2.72, 20.12], [2.36, 1.36, 22.12], [-0.0, 2.72, 23.02], [4.71, 8.15, 25.06], [2.32, 1.38, 27.06], [-0.09, 2.75, 27.9], [-0.0, 5.45, 6.75], [-2.36, 6.81, 7.3], [-2.35, 4.08, 9.41], [-0.0, 5.44, 11.4], [-2.36, 6.8, 12.29], [-0.0, 5.44, 14.3], [-2.36, 6.8, 15.19], [-2.36, 4.08, 17.21], [-0.0, 5.44, 19.22], [-2.36, 6.8, 20.12], [-0.0, 5.44, 22.12], [-2.36, 6.8, 23.02], [-2.35, 4.08, 25.06], [0.03, 5.45, 27.05], [-2.36, 6.79, 27.69], [7.07, 1.36, 6.75], [4.71, 2.72, 7.3], [4.72, 0.0, 9.41], [7.07, 1.36, 11.4], [4.71, 2.72, 12.29], [7.07, 1.36, 14.3], [4.71, 2.72, 15.19], [4.71, -0.0, 17.21], [7.07, 1.36, 19.22], [4.71, 2.72, 20.12], [7.07, 1.36, 22.12], [4.71, 2.72, 23.02], [4.71, 0.0, 25.06], [7.07, 1.35, 26.97], [4.73, 2.62, 27.89], [4.71, 5.45, 6.75], [2.35, 6.81, 7.3], [2.36, 4.08, 9.41], [4.71, 5.44, 11.4], [2.36, 6.8, 12.29], [4.71, 5.44, 14.3], [2.36, 6.8, 15.19], [2.36, 4.08, 17.21], [4.71, 5.44, 19.22], [2.36, 6.8, 20.12], [4.71, 5.44, 22.12], [2.36, 6.8, 23.02], [2.35, 4.08, 25.06], [4.7, 5.39, 27.06], [2.43, 6.85, 27.88], [5.12, 1.79, 50.85], [4.45, 3.74, 49.77], [4.45, 3.74, 47.32], [5.12, 1.79, 46.24], [4.44, 3.74, 43.07], [5.12, 1.79, 41.99], [5.12, 1.8, 39.56], [4.45, 3.74, 38.48], [5.12, 1.79, 35.3], [4.44, 3.73, 34.23], [4.43, 3.76, 31.79], [5.08, 1.82, 30.64], [2.43, 4.13, 50.85], [1.75, 6.07, 49.77], [1.75, 6.07, 47.32], [2.42, 4.12, 46.24], [1.75, 6.07, 43.07], [2.42, 4.12, 41.99], [2.42, 4.13, 39.56], [1.75, 6.07, 38.48], [2.42, 4.12, 35.3], [1.75, 6.06, 34.24], [1.73, 6.04, 31.8], [2.42, 4.12, 30.66], [1.75, 0.63, 50.85], [1.08, 2.57, 49.77], [1.08, 2.57, 47.32], [1.75, 0.63, 46.24], [1.08, 2.57, 43.07], [1.75, 0.63, 41.99], [1.75, 0.63, 39.56], [1.08, 2.57, 38.48], [1.75, 0.62, 35.3], [1.08, 2.57, 34.24], [1.11, 2.56, 31.8], [1.73, 0.59, 30.72], [-0.27, 6.46, 50.85], [3.77, 0.24, 49.77], [3.77, 0.24, 47.32], [-0.27, 6.46, 46.24], [3.77, 0.24, 43.07], [-0.27, 6.46, 41.99], [-0.27, 6.46, 39.56], [3.77, 0.24, 38.48], [-0.27, 6.45, 35.3], [3.77, 0.24, 34.24], [3.75, 0.24, 31.8], [-0.28, 6.49, 30.71], [-0.94, 2.96, 50.85], [-1.61, 4.9, 49.77], [-1.62, 4.9, 47.32], [-0.94, 2.96, 46.24], [-1.62, 4.9, 43.07], [-0.94, 2.96, 41.99], [-0.94, 2.96, 39.56], [-1.62, 4.91, 38.48], [-0.94, 2.95, 35.3], [-1.61, 4.89, 34.24], [-1.59, 4.91, 31.79], [-0.9, 2.96, 30.64], [3.1, 7.63, 50.85], [7.14, 1.4, 49.77], [7.14, 1.4, 47.32], [3.1, 7.62, 46.24], [7.14, 1.4, 43.07], [3.1, 7.62, 41.99], [3.1, 7.63, 39.56], [7.14, 1.41, 38.48], [3.1, 7.62, 35.3], [7.14, 1.4, 34.21], [7.14, 1.4, 31.71], [3.08, 7.57, 30.64], [5.79, 5.29, 50.85], [5.12, 7.24, 49.77], [5.12, 7.23, 47.32], [5.79, 5.29, 46.24], [5.12, 7.24, 43.07], [5.79, 5.29, 41.99], [5.79, 5.29, 39.56], [5.12, 7.24, 38.48], [5.79, 5.29, 35.3], [5.11, 7.23, 34.24], [5.11, 7.21, 31.8], [5.83, 5.28, 30.71]], "relaxed_positions_A": [[2.35, 1.36, 6.75], [-0.0, 2.72, 7.3], [0.0, 0.0, 9.41], [2.36, 1.36, 11.4], [0.0, 2.72, 12.29], [2.36, 1.36, 14.3], [0.0, 2.72, 15.19], [0.0, 0.0, 17.21], [2.36, 1.36, 19.22], [0.0, 2.72, 20.12], [2.36, 1.36, 22.12], [0.0, 2.72, 23.02], [4.71, 8.17, 25.02], [2.33, 1.38, 27.11], [-0.04, 2.74, 27.81], [-0.0, 5.45, 6.75], [-2.36, 6.81, 7.3], [-2.35, 4.08, 9.41], [0.0, 5.44, 11.4], [-2.36, 6.8, 12.29], [0.0, 5.44, 14.3], [-2.36, 6.8, 15.19], [-2.36, 4.08, 17.21], [0.0, 5.44, 19.22], [-2.36, 6.8, 20.12], [0.0, 5.44, 22.12], [-2.36, 6.8, 23.02], [-2.35, 4.07, 25.02], [0.03, 5.45, 27.12], [-2.36, 6.8, 27.65], [7.07, 1.36, 6.75], [4.71, 2.72, 7.3], [4.72, 0.0, 9.41], [7.07, 1.36, 11.4], [4.71, 2.72, 12.29], [7.07, 1.36, 14.3], [4.71, 2.72, 15.19], [4.71, 0.0, 17.21], [7.07, 1.36, 19.22], [4.71, 2.72, 20.12], [7.07, 1.36, 22.12], [4.71, 2.72, 23.02], [4.72, 0.01, 25.02], [7.07, 1.36, 27.08], [4.72, 2.67, 27.8], [4.71, 5.45, 6.75], [2.35, 6.81, 7.3], [2.36, 4.08, 9.41], [4.71, 5.44, 11.4], [2.36, 6.8, 12.29], [4.71, 5.44, 14.3], [2.36, 6.8, 15.19], [2.36, 4.08, 17.21], [4.71, 5.44, 19.22], [2.36, 6.8, 20.12], [4.71, 5.44, 22.12], [2.36, 6.8, 23.02], [2.36, 4.08, 25.02], [4.7, 5.41, 27.11], [2.39, 6.83, 27.79], [5.12, 1.79, 50.89], [4.45, 3.74, 49.8], [4.45, 3.73, 47.36], [5.12, 1.79, 46.28], [4.44, 3.74, 43.11], [5.12, 1.79, 42.03], [5.12, 1.79, 39.59], [4.45, 3.74, 38.51], [5.12, 1.79, 35.34], [4.44, 3.73, 34.26], [4.43, 3.75, 31.83], [5.09, 1.81, 30.71], [2.43, 4.13, 50.89], [1.75, 6.07, 49.8], [1.75, 6.07, 47.36], [2.42, 4.12, 46.28], [1.75, 6.07, 43.11], [2.42, 4.12, 42.03], [2.43, 4.13, 39.59], [1.75, 6.07, 38.51], [2.42, 4.12, 35.34], [1.75, 6.06, 34.26], [1.74, 6.05, 31.83], [2.42, 4.12, 30.72], [1.75, 0.63, 50.89], [1.08, 2.57, 49.8], [1.08, 2.57, 47.36], [1.75, 0.62, 46.28], [1.08, 2.57, 43.11], [1.75, 0.62, 42.03], [1.75, 0.63, 39.59], [1.08, 2.57, 38.51], [1.75, 0.62, 35.34], [1.08, 2.57, 34.26], [1.09, 2.57, 31.83], [1.74, 0.6, 30.77], [-0.27, 6.46, 50.89], [3.77, 0.24, 49.8], [3.77, 0.24, 47.36], [-0.27, 6.46, 46.28], [3.77, 0.24, 43.11], [-0.27, 6.46, 42.03], [-0.27, 6.46, 39.59], [3.77, 0.24, 38.51], [-0.27, 6.45, 35.34], [3.77, 0.24, 34.27], [3.76, 0.24, 31.84], [-0.28, 6.47, 30.77], [-0.94, 2.96, 50.89], [-1.61, 4.9, 49.8], [-1.62, 4.9, 47.36], [-0.94, 2.96, 46.28], [-1.62, 4.9, 43.11], [-0.94, 2.96, 42.03], [-0.94, 2.96, 39.59], [-1.62, 4.91, 38.51], [-0.94, 2.95, 35.34], [-1.61, 4.89, 34.26], [-1.6, 4.9, 31.84], [-0.91, 2.96, 30.71], [3.1, 7.62, 50.89], [7.14, 1.4, 49.8], [7.14, 1.4, 47.36], [3.1, 7.62, 46.28], [7.14, 1.4, 43.11], [3.1, 7.62, 42.03], [3.1, 7.63, 39.59], [7.14, 1.41, 38.51], [3.1, 7.62, 35.34], [7.14, 1.4, 34.23], [7.14, 1.4, 31.76], [3.09, 7.58, 30.71], [5.79, 5.29, 50.89], [5.12, 7.23, 49.8], [5.12, 7.23, 47.36], [5.79, 5.29, 46.28], [5.12, 7.23, 43.11], [5.79, 5.29, 42.03], [5.79, 5.29, 39.59], [5.12, 7.24, 38.51], [5.79, 5.29, 35.34], [5.11, 7.23, 34.27], [5.11, 7.21, 31.84], [5.81, 5.29, 30.76]], "largest_force_eV_per_A": 0.026}, "notes_on_the_results": {"warnings": ["In r²SCAN's narrower gaps the two crystals' bands overlap, so charge that passes between them may make the offsets too small."]}, "run_times": ["structure search with the learned potential PET-MAD and D3 (144 atoms): 260 s on 16 vCPUs (AMD EPYC).", "r²SCAN+rVV10 potentials and edges of a bulk crystal in our DFT code, 2 runs (5 to 8 atoms): 5 to 6 s each on 16 vCPUs (AMD EPYC).", "HSE06 band edges of a bulk crystal in our DFT code, 2 runs (5 to 8 atoms): 5 to 12 s each on 16 vCPUs (AMD EPYC).", "r²SCAN+rVV10 relaxation of a slab in our DFT code, 3 runs (60 to 144 atoms): 20 to 222 s each on 16 vCPUs (AMD EPYC).", "r²SCAN+rVV10 single point of a slab in our DFT code, 3 runs (60 to 144 atoms): 59 to 308 s each on 16 vCPUs (AMD EPYC, Intel Xeon)."]}